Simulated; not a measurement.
{"subject": "Diffusion of O as an interstitial, or on a site beside an interstitial N atom, along the (0001) twin boundary of TaN (WC type)", "series": ["Interstitials diffusing along the (0001) twin boundary of TaN (WC type), in which the moving element changes", "Diffusion of O as an interstitial, or on a site beside an interstitial N atom, along grain boundaries of TaN (WC type), in which the boundary changes"], "method": "Plane-wave PAW r²SCAN, at a cutoff of 540 eV, with no spin–orbit coupling, zero-point energy, tunnelling or entropy. The periodic cell has 144 sites and one defect, 8.8 Å from its images. Its size is fixed, as are the atoms at its second boundary, 11.5 Å away. The perfect crystal's cell has 128 sites, and meshes that are about as dense. A learned potential proposed the defect's forms and the hops between them, some of several atoms at once, within about 4.5 Å of the boundary. An optimiser of ours then relaxed on r²SCAN's forces the forms that might be lowest, and the forms and saddles of the lowest routes, aiming at 0.03 eV/Å, on 6 k-points and with a Gaussian smearing of 0.25 eV. Those runs had no spin. Hops in which atoms pass from site to site in a ring round the cell were left out. Each relaxed hop was traced from end to end, in steps that move no atom by more than about 1 Å, so a short one may have no points but its ends and its top. No frequencies were calculated. Each energy is a single point on 39 k-points, with a search for lower electronic states, extrapolated from a smearing of 0.15 eV. There the program solves a few k-points and interpolates to the rest, and the search's trials take a coarser mesh. The other methods are such single points on r²SCAN's deciding structures, on 39 k-points, scaled to their own volume of TaN: PBEsol (510 eV, lengths × 0.9954) and RPBE (510 eV, lengths × 1.0098). Lengths, charges and moments are r²SCAN's. A route is a chain of hops that carries O on without end, at least partly along the named direction, and its migration barrier is its highest point over that defect's lowest form. A guest and its vacancy or extra atom travel together, within about half the cell's width, so routes on which they part are left out. Of the host's atoms only N was sent from site to site, so forms and routes with antisites weren't sought, though any that turned up count. They could raise or lower the barrier. Each migration barrier counts from the lowest state in its own cell, so where the boundary binds the mover it can have a higher one than the crystal and still carry more.", "known_errors": "In random cases without a gap, a second search, twice as hard and on another potential, changed the easiest direction's value by 0.03 eV on average (2% of the mean value), and by over 0.1 eV in 4 of 32, and the other direction's by 0.02 eV on average (1% of the mean value), and by over 0.1 eV in 3 of 32. In tests, mostly of metals' grain boundaries, a new search in a cell of about twice the area changed the easiest direction's value by 0.15 eV on average (8% of the mean value), and by over 0.1 eV in 7 of 12, and the other direction's by 0.13 eV on average (6% of the mean value), and by over 0.1 eV in 3 of 11. One ordered boundary or interface at 0 K isn't a real one, which is more disordered and has many routes.", "lab_check": "Too few measurements could be compared to pass or fail our migration barriers in conducting compounds. The mean error of r²SCAN was 1.56 eV for 3 loosely measured activation energies of guests in films of TiN (205% of their size, with all of ours too high). Such measurements disagree widely, and a film may have open gaps between its grains.", "clean_boundary": {"method": "r²SCAN", "crystal": "WC type", "disorientation_deg": 60.0, "energy_J_m2": 0.287, "excess_volume_A": -0.07, "roomiest_hole_radius_A": 1.84, "roomiest_hole_radius_in_the_bulk_A": 1.84, "repeat_in_coincidence_cells": 1, "found_by": "A search of 1,372 trials on interatomic potentials, ranked by the learned PET-MAD, varied the grains' slide, the boundary's number of atoms and its repeat, at the crystal's composition. r²SCAN relaxed the lowest candidates, and this is the lowest of those that ended soundly, or the simplest that ties with it."}, "in_the_perfect_crystal": [{"defect": "O as an interstitial, or on a site beside an interstitial N atom", "searched": {"PET-MAD": {"starts": 83, "forms": 16, "paths": 301}, "r²SCAN": {"forms": 1, "paths": 1}}, "forms": [{"form": "A", "O": {"neighbours_A": {"Ta": [1.86, 1.86, 1.86], "N": [2.35, 2.35, 2.35, 2.35, 2.35, 2.35]}, "next_atom_beyond_those_A": 3.35, "Voronoi_volume_A3": 8.2, "from_the_nearest_N_site_A": 2.23, "Bader_charge_e": -1.19}, "over_the_lowest_form_eV": {"r²SCAN": 0.0}}], "main_hops": [{"hop": 1, "between_forms": ["A", "A"], "atoms_that_move_A": [["O", 2.88]], "O_at_the_top": {"neighbours_A": {"N": [2.04, 2.04, 2.04], "Ta": [2.22, 2.22, 2.22, 2.22, 2.22, 2.22]}, "next_atom_beyond_those_A": 3.32, "Voronoi_volume_A3": 8.0, "Bader_charge_e": -1.31}, "top_over_its_two_ends_eV": {"r²SCAN": [4.25, 4.25]}, "top_over_the_lowest_form_eV": {"r²SCAN": 4.25}}], "lowest_route_in_any_direction": {"hops_in_a_repeat": 1, "repeat_A": 2.88, "highest_hop": 1, "migration_barrier_eV": {"r²SCAN": 4.25, "PBEsol": 3.6, "RPBE": 3.76}}}], "at_the_boundary": [{"defect": "O as an interstitial, or on a site beside an interstitial N atom", "searched": {"PET-MAD": {"starts": 84, "forms": 23, "paths": 1200}, "r²SCAN": {"forms": 6, "paths": 8, "further_tops_looked_at": 10}}, "forms": [{"form": "A", "O": {"height_A": 4.28, "neighbours_A": {"Ta": [1.85, 1.85, 1.85], "N": [2.35, 2.35, 2.35, 2.35, 2.35, 2.35]}, "next_atom_beyond_those_A": 3.34, "Voronoi_volume_A3": 8.1, "from_the_nearest_N_site_A": 2.21, "Bader_charge_e": -1.19}, "over_the_lowest_form_eV": {"r²SCAN": 0.0}}, {"form": "B", "O": {"height_A": 1.58, "neighbours_A": {"Ta": [1.86, 1.86, 1.86], "N": [2.27, 2.27, 2.27, 2.4, 2.4, 2.4]}, "next_atom_beyond_those_A": 3.0, "Voronoi_volume_A3": 8.0, "from_the_nearest_N_site_A": 2.12, "Bader_charge_e": -1.21}, "over_the_lowest_form_eV": {"r²SCAN": 0.19}}, {"form": "C", "O": {"height_A": 0.08, "neighbours_A": {"Ta": [2.05, 2.07, 2.07], "N": [2.24]}, "next_atom_beyond_those_A": 2.5, "Voronoi_volume_A3": 10.3, "from_the_nearest_N_site_A": 0.39, "Bader_charge_e": -1.34}, "N_atom_farthest_off_a_site": {"height_A": 0.97, "neighbours_A": {"Ta": [1.86, 1.86, 1.93]}, "next_atom_beyond_those_A": 2.24, "Voronoi_volume_A3": 8.1, "from_the_nearest_N_site_A": 1.86}, "O_to_that_A": 2.24, "host_atoms_well_off_their_sites": 1, "over_the_lowest_form_eV": {"r²SCAN": 2.62}}], "main_hops": [{"hop": 1, "between_forms": ["C", "B"], "atoms_that_move_A": [["O", 2.0], ["N", 1.78]], "O_at_the_top": {"height_A": 0.34, "neighbours_A": {"N": [1.77], "Ta": [1.95, 1.95, 2.04]}, "next_atom_beyond_those_A": 2.43, "Voronoi_volume_A3": 9.0, "Bader_charge_e": -1.18}, "top_over_its_two_ends_eV": {"r²SCAN": [1.1, 3.54]}, "top_over_the_lowest_form_eV": {"r²SCAN": 3.73}}, {"hop": 2, "between_forms": ["C", "C"], "atoms_that_move_A": [["N", 2.51]], "N_at_the_top": {"height_A": 0.0, "neighbours_A": {"O": [1.36]}, "next_atom_beyond_those_A": 1.99, "Voronoi_volume_A3": 8.4, "Bader_charge_e": -0.93}, "top_over_its_two_ends_eV": {"r²SCAN": [1.88, 1.88]}, "top_over_the_lowest_form_eV": {"r²SCAN": 4.5}}], "lowest_route_along_[11-20]": {"hops_in_a_repeat": 4, "repeat_A": {"[11-20]": 2.94, "[-1100]": 0.0}, "highest_hop": 2, "migration_barrier_eV": {"r²SCAN": 4.5, "PBEsol": 4.1, "RPBE": 4.16}}, "lowest_route_along_[-1100]": {"hops_in_a_repeat": 4, "repeat_A": {"[11-20]": 1.47, "[-1100]": 2.54}, "highest_hop": 2, "migration_barrier_eV": {"r²SCAN": 4.5, "PBEsol": 4.1, "RPBE": 4.16}}}], "result": {"in the perfect crystal": {"migration_barrier_eV": {"r²SCAN": 4.25, "PBEsol": 3.6, "RPBE": 3.76}}, "along [11-20]": {"migration_barrier_eV": {"r²SCAN": 4.5, "PBEsol": 4.1, "RPBE": 4.16}}, "along [-1100]": {"migration_barrier_eV": {"r²SCAN": 4.5, "PBEsol": 4.1, "RPBE": 4.16}}, "segregation_energy_eV_negative_if_bound": {"r²SCAN": 0.12, "PBEsol": 0.12, "RPBE": 0.11}, "easiest_top_over_the_lowest_state_in_the_perfect_crystal_eV": {"r²SCAN": 4.62, "PBEsol": 4.21, "RPBE": 4.27}, "easiest_direction_less_the_perfect_crystal_eV": {"r²SCAN": 0.24, "PBEsol": 0.5, "RPBE": 0.39}, "agreement": "The methods agree on the sign. In r²SCAN, PBEsol and RPBE the migration barrier is higher along the boundary. They span 0.26 eV, or 52% of the largest.", "with_the_segregation_energy_counted": {"about": "That difference plus the segregation energy is the change in the activation energy of the flux that this defect carries, while it's dilute and in equilibrium with the perfect crystal. A strongly bound one soon fills its sites, and then gains less. Another defect may carry more.", "easiest_direction_less_the_perfect_crystal_eV": {"r²SCAN": 0.36, "PBEsol": 0.62, "RPBE": 0.5}, "agreement": "The methods agree on the sign. In r²SCAN, PBEsol and RPBE that flux has a higher activation energy along the boundary. They span 0.26 eV, or 42% of the largest."}, "log10_rates": {"about": "The common logarithm of (kT/h) exp(−E/kT), per second, with that migration barrier as E. The prefactor is assumed, and entropies and correlation are left out, so it may be off by a few powers of ten. It's for a defect that is already there.", "at_100_C": {"easiest direction": {"r²SCAN": -47.9, "PBEsol": -42.5, "RPBE": -43.3, "spread": 5.4}, "perfect crystal": {"r²SCAN": -44.5, "PBEsol": -35.7, "RPBE": -37.9, "spread": 8.8}}, "at_400_C": {"easiest direction": {"r²SCAN": -20.5, "PBEsol": -17.5, "RPBE": -18.0, "spread": 3.0}, "perfect crystal": {"r²SCAN": -18.7, "PBEsol": -13.8, "RPBE": -15.0, "spread": 4.9}}}}, "structures": {"of": "O as an interstitial, or on a site beside an interstitial N atom, at the boundary, relaxed in r²SCAN", "cell_A": [[8.8095, 0.0, 0.0], [-4.4048, 7.6293, 0.0], [0.0, 0.0, 22.9387]], "boundary_at_z_A": 11.47, "symbols": "Ta Ta Ta Ta Ta Ta Ta Ta Ta Ta Ta Ta Ta Ta Ta Ta Ta Ta N N N N N N N N N Ta Ta Ta Ta Ta Ta Ta Ta Ta Ta Ta Ta Ta Ta Ta Ta Ta Ta Ta Ta Ta Ta Ta Ta Ta Ta Ta Ta Ta Ta Ta Ta Ta Ta Ta Ta Ta Ta Ta Ta Ta Ta Ta Ta Ta Ta Ta Ta Ta Ta Ta Ta Ta Ta N N N N N N N N N N N N N N N N N N N N N N N N N N N N N N N N N N N N N N N N N N N N N N N N N N N N N N N N N N N N N N N O", "lowest_form_A": [[-0.73, 2.12, 1.41], [2.2, 0.42, 21.53], [-2.2, 4.66, 1.41], [0.73, 2.97, 21.53], [-3.67, 7.2, 1.41], [-0.73, 5.51, 21.53], [2.2, 2.12, 1.41], [5.14, 0.42, 21.53], [0.73, 4.66, 1.41], [3.67, 2.97, 21.53], [-0.73, 7.2, 1.41], [2.2, 5.51, 21.53], [5.14, 2.12, 1.41], [8.07, 0.42, 21.53], [3.67, 4.66, 1.41], [6.61, 2.97, 21.53], [2.2, 7.2, 1.41], [5.14, 5.51, 21.53], [0.73, 1.27, 0.0], [-0.73, 3.82, 0.0], [-2.2, 6.36, 0.0], [3.67, 1.27, 0.0], [2.2, 3.82, 0.0], [0.73, 6.36, 0.0], [6.61, 1.27, 0.0], [5.14, 3.82, 0.0], [3.67, 6.36, 0.0], [-0.74, 2.12, 4.29], [-0.6, 2.04, 7.19], [-0.74, 2.12, 10.07], [2.2, 0.42, 12.9], [2.2, 0.42, 15.77], [2.2, 0.42, 18.65], [-2.2, 4.66, 4.29], [-2.2, 4.82, 7.19], [-2.2, 4.66, 10.07], [0.73, 2.97, 12.9], [0.73, 2.97, 15.77], [0.73, 2.97, 18.65], [-3.67, 7.21, 4.28], [-3.68, 7.2, 7.19], [-3.67, 7.21, 10.08], [-0.74, 5.51, 12.9], [-0.73, 5.51, 15.77], [-0.73, 5.51, 18.65], [2.2, 2.12, 4.28], [2.2, 2.12, 7.19], [2.2, 2.12, 10.08], [5.14, 0.42, 12.9], [5.14, 0.42, 15.77], [5.14, 0.42, 18.65], [0.74, 4.67, 4.28], [0.74, 4.66, 7.19], [0.74, 4.67, 10.09], [3.67, 2.97, 12.9], [3.67, 2.97, 15.77], [3.67, 2.97, 18.65], [-0.74, 7.21, 4.28], [-0.73, 7.2, 7.19], [-0.74, 7.21, 10.08], [2.2, 5.51, 12.9], [2.2, 5.51, 15.77], [2.2, 5.51, 18.65], [5.14, 2.12, 4.29], [5.0, 2.04, 7.19], [5.14, 2.12, 10.07], [8.08, 0.42, 12.9], [8.08, 0.42, 15.77], [8.08, 0.42, 18.65], [3.66, 4.67, 4.28], [3.67, 4.66, 7.19], [3.66, 4.67, 10.09], [6.61, 2.97, 12.9], [6.61, 2.97, 15.77], [6.61, 2.97, 18.65], [2.2, 7.2, 4.28], [2.2, 7.2, 7.19], [2.2, 7.2, 10.09], [5.14, 5.51, 12.9], [5.14, 5.51, 15.77], [5.14, 5.51, 18.65], [0.73, 1.27, 2.85], [0.75, 1.26, 5.72], [0.75, 1.26, 8.64], [0.73, 1.27, 11.49], [0.74, 1.27, 14.33], [0.74, 1.27, 17.21], [0.73, 1.27, 20.09], [-0.73, 3.81, 2.85], [-0.65, 3.86, 5.67], [-0.65, 3.86, 8.7], [-0.74, 3.81, 11.49], [-0.73, 3.82, 14.33], [-0.73, 3.82, 17.21], [-0.73, 3.82, 20.09], [-2.2, 6.36, 2.85], [-2.2, 6.38, 5.72], [-2.2, 6.38, 8.64], [-2.2, 6.36, 11.49], [-2.2, 6.36, 14.33], [-2.2, 6.36, 17.21], [-2.2, 6.36, 20.09], [3.67, 1.27, 2.85], [3.65, 1.26, 5.72], [3.65, 1.26, 8.64], [3.67, 1.27, 11.49], [3.67, 1.27, 14.33], [3.67, 1.27, 17.21], [3.67, 1.27, 20.09], [2.2, 3.81, 2.84], [2.2, 3.82, 5.74], [2.2, 3.82, 8.63], [2.2, 3.81, 11.49], [2.2, 3.81, 14.34], [2.2, 3.82, 17.21], [2.2, 3.82, 20.09], [0.73, 6.36, 2.84], [0.74, 6.35, 5.74], [0.74, 6.35, 8.63], [0.73, 6.36, 11.49], [0.73, 6.36, 14.34], [0.73, 6.36, 17.21], [0.73, 6.36, 20.09], [6.61, 1.27, 2.85], [6.61, 1.17, 5.67], [6.61, 1.17, 8.7], [6.61, 1.27, 11.49], [6.61, 1.27, 14.33], [6.61, 1.27, 17.21], [6.61, 1.27, 20.09], [5.14, 3.81, 2.85], [5.06, 3.86, 5.67], [5.05, 3.86, 8.7], [5.14, 3.81, 11.49], [5.14, 3.82, 14.33], [5.14, 3.82, 17.21], [5.14, 3.82, 20.09], [3.68, 6.36, 2.84], [3.66, 6.35, 5.74], [3.66, 6.35, 8.63], [3.68, 6.36, 11.49], [3.67, 6.36, 14.34], [3.67, 6.36, 17.21], [3.67, 6.36, 20.09], [-2.2, 2.97, 7.19]], "top_of_the_easiest_route_A": [[-0.73, 2.12, 1.41], [2.2, 0.42, 21.53], [-2.2, 4.66, 1.41], [0.73, 2.97, 21.53], [-3.67, 7.2, 1.41], [-0.73, 5.51, 21.53], [2.2, 2.12, 1.41], [5.14, 0.42, 21.53], [0.73, 4.66, 1.41], [3.67, 2.97, 21.53], [-0.73, 7.2, 1.41], [2.2, 5.51, 21.53], [5.14, 2.12, 1.41], [8.07, 0.42, 21.53], [3.67, 4.66, 1.41], [6.61, 2.97, 21.53], [2.2, 7.2, 1.41], [5.14, 5.51, 21.53], [0.73, 1.27, 0.0], [-0.73, 3.82, 0.0], [-2.2, 6.36, 0.0], [3.67, 1.27, 0.0], [2.2, 3.82, 0.0], [0.73, 6.36, 0.0], [6.61, 1.27, 0.0], [5.14, 3.82, 0.0], [3.67, 6.36, 0.0], [-0.74, 2.12, 4.28], [-0.75, 2.11, 7.17], [-0.78, 2.13, 10.05], [2.23, 0.44, 12.89], [2.22, 0.43, 15.78], [2.21, 0.43, 18.66], [-2.21, 4.66, 4.28], [-2.22, 4.66, 7.16], [-2.21, 4.68, 10.05], [0.73, 2.97, 12.89], [0.75, 2.98, 15.78], [0.74, 2.97, 18.66], [-3.68, 7.2, 4.28], [-3.68, 7.2, 7.16], [-3.67, 7.19, 10.05], [-0.71, 5.54, 12.89], [-0.72, 5.52, 15.78], [-0.73, 5.52, 18.66], [2.19, 2.12, 4.28], [2.18, 2.11, 7.16], [2.16, 2.11, 10.05], [5.15, 0.47, 12.89], [5.16, 0.43, 15.77], [5.14, 0.43, 18.66], [0.73, 4.66, 4.28], [0.72, 4.65, 7.16], [0.71, 4.64, 10.05], [3.66, 2.98, 12.89], [3.68, 2.98, 15.78], [3.68, 2.97, 18.66], [-0.74, 7.2, 4.28], [-0.75, 7.2, 7.16], [-0.74, 7.21, 10.05], [2.21, 5.5, 12.89], [2.21, 5.52, 15.78], [2.21, 5.51, 18.66], [5.13, 2.12, 4.28], [5.12, 2.11, 7.14], [5.04, 2.17, 9.96], [8.19, 0.36, 13.0], [8.09, 0.43, 15.8], [8.08, 0.43, 18.66], [3.66, 4.66, 4.28], [3.66, 4.65, 7.15], [3.66, 4.65, 10.05], [6.62, 3.08, 12.98], [6.62, 2.98, 15.79], [6.61, 2.97, 18.66], [2.19, 7.2, 4.28], [2.19, 7.2, 7.14], [2.2, 7.07, 9.94], [5.16, 5.51, 12.89], [5.15, 5.52, 15.79], [5.15, 5.51, 18.66], [0.73, 1.27, 2.85], [0.72, 1.27, 5.73], [0.71, 1.26, 8.61], [0.72, 1.25, 11.48], [0.77, 1.29, 14.36], [0.75, 1.28, 17.22], [0.74, 1.27, 20.09], [-0.74, 3.81, 2.85], [-0.74, 3.81, 5.72], [-0.75, 3.8, 8.61], [-0.74, 3.85, 11.48], [-0.7, 3.84, 14.35], [-0.72, 3.82, 17.22], [-0.73, 3.82, 20.09], [-2.21, 6.36, 2.85], [-2.21, 6.35, 5.72], [-2.21, 6.36, 8.6], [-2.19, 6.37, 11.47], [-2.18, 6.37, 14.34], [-2.19, 6.36, 17.22], [-2.2, 6.36, 20.09], [3.67, 1.27, 2.85], [3.66, 1.26, 5.72], [3.63, 1.25, 8.59], [3.64, 1.29, 11.46], [3.69, 1.28, 14.33], [3.68, 1.28, 17.21], [3.68, 1.27, 20.09], [2.2, 3.81, 2.85], [2.19, 3.81, 5.72], [2.18, 3.8, 8.6], [2.19, 3.81, 11.47], [2.21, 3.82, 14.34], [2.21, 3.82, 17.22], [2.21, 3.82, 20.09], [0.73, 6.36, 2.85], [0.72, 6.35, 5.72], [0.7, 6.33, 8.58], [0.76, 6.36, 11.46], [0.75, 6.37, 14.33], [0.74, 6.37, 17.21], [0.74, 6.36, 20.09], [6.6, 1.27, 2.85], [6.6, 1.27, 5.72], [6.59, 1.26, 8.61], [-2.52, 1.82, 11.47], [6.62, 1.28, 14.33], [6.62, 1.28, 17.22], [6.61, 1.27, 20.09], [5.14, 3.81, 2.85], [5.13, 3.81, 5.72], [5.12, 3.83, 8.57], [5.12, 3.85, 11.47], [5.13, 3.84, 14.37], [5.15, 3.82, 17.22], [5.14, 3.82, 20.09], [3.67, 6.36, 2.85], [3.66, 6.35, 5.72], [3.68, 6.33, 8.57], [3.7, 6.3, 11.47], [3.69, 6.34, 14.37], [3.68, 6.36, 17.22], [3.67, 6.36, 20.09], [6.97, 0.64, 11.47]]}, "run_times": ["search for forms and paths on the learned potential PET-MAD (145 atoms): 4,603 s on 16 vCPUs (AMD EPYC).", "force constants on the learned potential PET-MAD, from which DFT's optimiser starts, 8 runs (145 atoms): 35 to 131 s each on 8 vCPUs (AMD EPYC, Intel Xeon).", "r²SCAN relaxations of forms, paths and saddles in the DFT code, 13 runs (145 atoms): 12 to 182 s each on one H100.", "search for forms and paths on the learned potential PET-MAD, 16 runs (129 to 145 atoms): 4 to 3,038 s each on 8 vCPUs (AMD EPYC, Intel Xeon).", "r²SCAN single point, with a search for lower electronic states, in the DFT code, 8 runs (129 to 145 atoms): 39 to 51 s each on one H100.", "PBEsol stresses of the perfect crystal, for its lattice, in the DFT code (2 atoms): 7 s on 16 vCPUs (AMD EPYC).", "PBEsol single point, with a search for lower electronic states, in the DFT code, 5 runs (129 to 145 atoms): 27 to 33 s each on one H100.", "RPBE stresses of the perfect crystal, for its lattice, in the DFT code (2 atoms): 10 s on 16 vCPUs (AMD EPYC).", "RPBE single point, with a search for lower electronic states, in the DFT code, 5 runs (129 to 145 atoms): 24 to 34 s each on one H100.", "r²SCAN relaxations of forms, paths and saddles in the DFT code, 2 runs (129 atoms): 661 to 1,578 s each on 8 vCPUs (AMD EPYC, Intel Xeon).", "r²SCAN single point, with a search for lower electronic states, in the DFT code (128 atoms): 2,145 s on 16 vCPUs (Intel Xeon).", "PBEsol single point, with a search for lower electronic states, in the DFT code (128 atoms): 1,589 s on 16 vCPUs (Intel Xeon).", "RPBE single point, with a search for lower electronic states, in the DFT code (128 atoms): 1,427 s on 16 vCPUs (Intel Xeon)."]}